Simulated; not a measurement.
{"formula": "Pb4Ti2Ta2O13", "space_group": "Imm2", "property": "effective masses", "method": {"name": "r²SCAN without spin–orbit coupling or phonons, as the bare bands' conductivity masses, averaged over each edge's carriers at 300 K", "program": "The DFT code and BoltzTraP2 26.3.1", "known_error": "In our tests against HSE06 with spin–orbit coupling, r²SCAN's mean masses were 8% off for the electrons of 12 semiconductors and 13% off for the holes of nine, which were mostly too light."}, "notes": ["A carrier's mass is the harmonic mean over directions.", "The distance to the next band is the least at one k-point, among the states within 0.1 eV of the edge.", "Spin–orbit coupling on its heavy atoms can change the masses markedly.", "Coordinates of k are in the reciprocal axes of the conventional cell.", "The remaining notes are on the crystal's structure and ground state.", "The gap in r²SCAN is typically 20 to 30% too narrow, by our tests.", "With spin–orbit coupling a gap in r²SCAN is usually too narrow, so it needn't be nearer the real one than the gap without."], "caution": "Some of these results are doubtful; see the notes after them.", "structure": {"cell": {"a": 7.353, "b": 7.42, "c": 10.499}, "sites": [["Pb", "4c", 0.2552, 0, 0], ["Pb", "4d", 0, 0.2626, 0.2409], ["Ti", "4c", 0.2477, 0, 0.5021], ["Ta", "4d", 0, 0.2511, 0.7563], ["O", "2a", 0, 0, 0.1216], ["O", "2a", 0, 0, 0.4526], ["O", "2a", 0, 0, 0.8277], ["O", "2b", 0, 0.5, 0.0769], ["O", "2b", 0, 0.5, 0.6903], ["O", "8e", 0.1887, 0.3112, 0.8845], ["O", "8e", 0.1971, 0.1963, 0.6346]], "relaxed_in": "r²SCAN", "starting_structure": "a guess, made by putting other elements into another crystal's structure, and relaxing or resizing it with learned potentials"}, "values": {"electron_mass_mₑ": 0.38, "electron_masses_by_direction_mₑ": {"along b": 0.36, "along a": 0.37, "along c": 0.41}, "electron_density_of_states_mass_mₑ": 0.37, "effective_density_of_conduction_states_at_300_K_per_cm3": 5.6e+18, "conduction_bottom_at": "Γ", "distance_to_the_next_conduction_band_eV": 1.41, "hole_mass_mₑ": 2.0, "hole_masses_by_direction_mₑ": {"along a": 0.97, "along c": 3.5, "along b": 5.7}, "hole_density_of_states_mass_mₑ": 8.6, "effective_density_of_valence_states_at_300_K_per_cm3": 6.3e+20, "valence_top_at": "zone-boundary point k = (0, 0.5, 0.5)", "distance_to_the_next_valence_band_eV": 0.0}, "ground_state": {"method": "r²SCAN", "program": "dft", "energy_above_hull_meV_per_atom": 0, "magnetic_order": "none"}, "notes_on_the_results": {"notes": ["HSE06 puts the valence top at zone-boundary point k = (0.5, 0, 0.5), so the holes' masses may differ from these."]}, "run_times": {"this_property": ["r²SCAN single point with band energies, 6 runs (21 atoms, 3×3×3 k-mesh): from 15 s (bands at 38 k-points) to 98 s (bands at 246 k-points) on 16 vCPUs, summing to 4.9 min.", "BoltzTraP2, band interpolation and Boltzmann transport (21 atoms, 6 bands, 764 irreducible k-points): 25 s on 4 vCPUs (AMD EPYC).", "Together these used 80 vCPU-minutes."]}}